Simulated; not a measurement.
{"reaction": "Rh(Me-amd)(CO)2 + HI → RhH(Me-amd)I(CO)2", "what": "Oxidative addition in the gas: the metal inserts into the I–H bond of HI.", "abbreviations": {"Me-amd": "N,N'-dimethylacetamidinate, C4H9N2"}, "about": "One reaction of two uncharged molecules in the gas. The first is a precursor for atomic layer or chemical vapour deposition, a fragment of one or the product of its earlier exchanges, and the other a co-reactant, etchant, by-product or radical that it may meet. Such reactions run where doses overlap, and are only analogues of those on a surface. The reaction was listed by rule, so the same pair may react faster in another way, and its molecules may never have been made. Each is taken as a monomer, though some, such as BH3 and many of Al's, dimerise. Formulas show which atoms are joined, and no multiple bonds.", "method": {"program": "PySCF 2.15.1, in Gaussian basis sets with density fitting. Elements beyond Kr have scalar-relativistic core potentials, and lighter ones no relativity.", "search": "The learned potential OrbMol-v2 searched each molecule's shapes, conformers and spins. It sought the path from random guesses with the bonds half made, and by drawing the free molecules together, and followed each saddle down on both sides. Isomers of one complex are taken to interconvert freely.", "structures": "The lowest few forms of each molecule and the lowest path's saddles were relaxed in ωB97X-D3(BJ), in def2-TZVP with def2-SVP on C and H. So were that path's intermediates, and the reactants' complex and the deepest one where the potential binds them by over 34 kJ/mol, in one whole spin. That functional also gave the harmonic vibrations (by finite differences), the dipoles, the Mayer bond orders and the Hirshfeld charges, whose free atoms are spherical, spin-restricted Hartree–Fock ones.", "energies": "Single points on those structures in def2-TZVPD, with no counterpoise correction. ωB97M-V is the main method, and each molecule has the spin that is lowest in it. Open shells are unrestricted, and so is a singlet saddle, pair's complex or molecule with a partly filled d shell, where ωB97X-D3(BJ) finds that lower. Those states were tested for stability only in that functional, from which the others start. The d⁰ molecules of Cr, Ru and Os were tested too, unless a doubt says otherwise, but are taken as open shells only where all four functionals prefer that by 8 kJ/mol or more, since exact exchange favours it. Other singlet molecules are restricted and untested. r²SCAN has no exact exchange, and usually puts barriers too low. Spin–orbit coupling is left out, but for the levels of free O, OH and halogen atoms, which are from separate first-order PBE0 runs in our DFT code.", "thermal_terms": "Ideal gases at 1 bar, of rigid rotors with unscaled harmonic vibrations, each in one conformer. The entropy of modes under about 100 cm⁻¹ is damped by Grimme's formula. All the methods share these terms.", "rates": "Transition-state theory from the free reactants over each saddle, with Eckart's tunnelling. That is in series with their meeting, as hard spheres 5 Å across, and with the products' parting, by detailed balance with such a meeting (or for a single product, with its falling apart at kT/h). They're forward rates, in the limit of high pressure, with any complex in a steady state. An error of 10 kJ/mol changes one eightfold at 300 °C. The shared entropies' error can be tenfold too, and isn't in the spread."}, "known_errors": ["Against measurements on small molecules, ωB97M-V missed three of our five marks. Its reaction enthalpies are off by 7 kJ/mol on average (8%) in 27 cases with no transition metal, which passed, and by 20 (24%) in 14 with one, which missed. Its 16 rates of abstraction are off threefold on average, which passed. Its 12 other rates are off twentyfold, and their changes between like cases by 106%, which missed. The worst are its only two of transition metals: Ti(NMe2)4 with NH3 is ten million times too slow, for no known reason, and Fe(CO)4 with H2, which changes spin, 20,000 times too fast. Its 20 activation energies are off by 7 kJ/mol (42%), which missed. In that order CCSD(T), which lacks that Ti case, is off by 6%, 16%, elevenfold, eightfold and 21%. Four more cases have no calculated rate. Nearly all the rates are of silanes and germanes, and none is of Mo, W, Ru, Rh or Ir, nor of an exchange between centres, a silylation, an addition to an oxo or a transfer of O.", "In 47 random cases with a rate, most of them small, a separate search from other random starts gave one over ten times higher in 1 (2%), by 300,000 times, and over ten times lower in 2.", "DFT refines only the potential's lowest saddle for a stage, unless that fails. "], "molecules": {"Rh(Me-amd)(CO)2": {"spin": "singlet", "charges_e": ["Rh +0.22"], "dipole_D": 3.68, "symmetry_number": 1}, "HI": {"spin": "singlet", "reacting_bonds": ["I–H 1.61 Å, order 0.99"], "charges_e": ["I -0.06"], "dipole_D": 0.51, "symmetry_number": 1}, "RhH(Me-amd)I(CO)2": {"spin": "singlet", "reacting_bonds": ["Rh–I 2.73 Å, order 0.86", "Rh–H 1.55 Å, order 0.85"], "charges_e": ["Rh +0.35"], "dipole_D": 4.21, "symmetry_number": 1}}, "the_parted_bond_in_the_product": "I–H 4.28 Å, order 0.07", "reaction_enthalpy_at_298_K_kJ_mol": {"ωB97M-V": -61.9, "PW6B95-D3(BJ)": -53.2, "PBE0-D3(BJ)": -60.6, "r²SCAN-D4": -67.1, "range": "13.9 kJ/mol, 23% of their mean size", "signs": "agree"}, "of_which_zero_point_kJ_mol": 12.8, "reaction_entropy_at_298_K_J_mol_K": -162.0, "ωB97M-V_reaction_free_energy_at_1_bar_kJ_mol": {"100 °C": -1.2, "200 °C": 15.3, "300 °C": 31.7, "400 °C": 48.0}, "paths": [{"whole_spin": "singlet", "tries": 176, "path": "The lowest found. A lower one may exist.", "stages": [{"saddle_between": "the reactants' complex and the product, by descents on the potential, whose saddle is like this one", "imaginary_mode_cm-1": "191i", "enthalpy_over_the_free_reactants_at_298_K_kJ_mol": {"ωB97M-V": 13.9, "PW6B95-D3(BJ)": 10.2, "PBE0-D3(BJ)": -0.5, "r²SCAN-D4": -12.7, "range": "26.6 kJ/mol, 285% of their mean size", "signs": "differ"}, "of_which_zero_point_kJ_mol": 3.9, "entropy_at_298_K_J_mol_K": -157.0, "parting": ["I–H 1.93 Å, order 0.43"], "forming": ["Rh–I 2.88 Å, order 0.61", "Rh–H 1.62 Å, order 0.52"], "charge_on_the_first_reactants_atoms_e": 0.2, "structure_Å": "Rh 0.00 0.00 0.00; C -2.11 -0.49 2.53; H -2.43 -1.31 3.20; H -1.68 0.30 3.16; H -3.01 -0.09 2.03; N -1.11 -0.93 1.58; C -1.27 -1.99 0.81; C -2.39 -2.98 0.91; H -2.07 -3.98 0.60; H -2.79 -3.03 1.93; H -3.20 -2.66 0.23; N -0.35 -2.01 -0.16; C -0.49 -2.82 -1.35; H 0.44 -2.75 -1.94; H -1.33 -2.50 -1.99; H -0.63 -3.88 -1.09; C 0.18 1.82 0.57; O 0.25 2.90 0.92; C 1.74 -0.11 -0.70; O 2.79 -0.22 -1.12; I -2.47 0.57 -1.37; H -0.55 0.47 -1.45"}], "lowest_complexes_found": [{"what": "the reactants' complex", "enthalpy_over_the_free_reactants_at_298_K_kJ_mol": {"ωB97M-V": -29.4, "PW6B95-D3(BJ)": -35.7, "PBE0-D3(BJ)": -44.9, "r²SCAN-D4": -51.5, "range": "22.1 kJ/mol, 55% of their mean size", "signs": "agree"}, "entropy_at_298_K_J_mol_K": -144.9, "parting": ["I–H 1.69 Å, order 0.78"], "forming": ["Rh–I 3.59 Å, order 0.17", "Rh–H 1.92 Å, order 0.17"], "charge_on_the_first_reactants_atoms_e": 0.14}]}], "rates": {"°C": [100, 200, 300, 400], "log10_rate_constant_cm3_per_molecule_and_s": {"ωB97M-V": [-16.6, -16.0, -15.7, -15.4], "PW6B95-D3(BJ)": [-16.1, -15.6, -15.3, -15.1], "PBE0-D3(BJ)": [-14.6, -14.5, -14.3, -14.2], "r²SCAN-D4": [-12.9, -13.1, -13.2, -13.3], "range": [3.7, 2.9, 2.5, 2.1]}, "ωB97M-V_log10_chance_per_collision": [-7.0, -6.5, -6.1, -5.9], "ωB97M-V_limited_at_300_°C_by": "a saddle", "ωB97M-V_tunnelling_factor_at_the_highest_saddle": [1.0, 1.0, 1.0, 1.0]}, "doubts": ["A single product has to lose its energy in collisions, so at a reactor's low pressure the rate can be far lower, or the product may fall apart in another way.", "Some of these results are doubtful; see the notes after them."], "notes_on_the_results": {"doubts": ["The product's values are for its lowest isomer, whose new ligands are 178° apart. The path may end in a higher isomer that has them side by side, and no way between the two was sought."]}, "run_times": ["search over shapes, conformers and spins, with the learned potential OrbMol-v2, 3 runs (2 to 22 atoms): 7 to 177 s each on 4 vCPUs (AMD EPYC, Intel Xeon).", "ωB97X-D3(BJ) relaxations and vibrations, and single points in four functionals, in PySCF, 2 runs (20 to 22 atoms): 1,319 to 5,299 s each on 16 vCPUs (AMD EPYC).", "ωB97X-D3(BJ) relaxations and vibrations, and single points in four functionals, in PySCF (2 atoms): 11 s on 4 vCPUs (AMD EPYC).", "search for a reaction's path, with the learned potential OrbMol-v2, 2 runs (22 atoms): 722 to 1,026 s each on 16 vCPUs (AMD EPYC).", "ωB97X-D3(BJ) saddle search and vibrations, and single points in four functionals, in PySCF (22 atoms): 3,021 s on 16 vCPUs (AMD EPYC).", "ωB97X-D3(BJ) relaxation of a complex, its vibrations, and single points in four functionals, in PySCF (22 atoms): 1,963 s on 16 vCPUs (AMD EPYC)."]}